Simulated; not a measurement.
{"title": "Diffusion of Br through TiSi₂, as an interstitial", "series": ["Br in silicides, between the sites", "Light impurities in TiSi₂, between the sites"], "method": "Plane-wave PAW DFT in VASP 6.6.1, in a neutral periodic cell of the ideal crystal, of fixed size, with no spin–orbit coupling. The supercells have no spin, though PBEsol tested the guest's main structures for a moment. The learned potentials PET-OMat-S 1.0 and PET-MAD-S 1.6 proposed structures and shaped the optimiser's steps, and give none of the values. r²SCAN relaxed them with quicker settings: a coarse 2×2×2 k-mesh, a smearing of 0.2 eV, a cutoff of 400 eV, and softer PAW datasets, some with fewer semicore shells. Those also gave the guest's force constants, by central differences with the host held still. Its final energies are single points at 500 eV, with the recommended or harder datasets, on a 5×5×5 mesh in the coarse mesh's density (Harris's energy), extrapolated from a smearing of 0.1 eV to none. For those each structure was given any symmetry that it had within 0.1 Å, and stretched to those datasets' lattice, which was relaxed at 800 eV. r²SCAN+rVV10, PBEsol and RPBE gave single points at those structures on the coarse mesh, stretched to each one's own lattice (for r²SCAN+rVV10 only to first order, by the pressure), and take r²SCAN's correction for the mesh and its force constants. Each relaxed its own gases and elements.", "search": "Between them the potentials found 48 forms and tried 231 paths. r²SCAN's runs on those that could matter numbered 70 for single points, 1 for relaxations and 4 for searches for saddles. Each new saddle that converged was followed down to its ends. Twenty random cases were searched again, harder and from another seed but with the same potentials. They gave no path that was over 0.02 eV (1%) lower. The guest may push out a host atom that stays near, but the crystal has no other defect. In a real film, grain boundaries are often much faster than the lattice.", "definitions": "A migration barrier is the highest saddle of the lowest path found on which the guest can travel without end in those directions, over its lowest form. Directions are on the conventional cell's three axes. The diffusivity is a lone interstitial's, from harmonic transition-state theory for each hop found, summed over the crystal's network of them. It counts only the guest's own vibrations, and leaves out the host's, tunnelling, recrossing, expansion, melting and changes of phase. The theory fails where a barrier is under a few kT, and an error of 0.1 eV is 0.75 decades at 400 °C. The activation energy and D₀ are those of the tangent to ln D against 1/kT. The permeability is the interstitials' steady flux times a film's thickness, with 1 bar of each named gas on one side and no guest on the other. It assumes a dilute solution, surfaces in equilibrium with the gases, and that no compound of the guest forms, so under a reactive gas it's only a coefficient, to be scaled down to the guest's real activity. A relaxation volume is the defect's swelling of the crystal at a fixed shape: the rise in the cell's pressure times its volume, over the bulk modulus for an even scaling of the perfect crystal. A free crystal's can differ much where the crystal is anisotropic or its atoms shift under pressure, and a small one even in sign. The strain energy is roughly what the even swelling would release, and hasn't been taken off.", "known_errors": "We found no sound measurement for this sort of guest and host, so these values are unchecked. In tests, a still finer mesh moved barriers by up to 0.04 eV (3%) in eight cases, harder datasets at 600 eV by up to 0.01 eV (1%) in six, and a self-consistent density by as much in five. The fine mesh's own correction can be 0.2 eV (about 10%), so the path that the coarse one chose may not be quite the lowest. The cell's size wasn't tested. Relaxation volumes come from the coarse mesh, and were up to 12% off for five interstitials, and probably about 20% for copper's vacancy, though one doubtful test gave 50%. A hop that seemed to lie well under the highest had only one single point, which can miss its top.", "doubts": ["Some of these results are doubtful; see the notes after them."], "host": {"name": "TiSi₂", "structure": "the C54 phase", "space_group": "Fddd (70)", "r²SCAN lattice constants, Å": [4.783, 8.236, 8.526], "r²SCAN bulk modulus, under a uniform stretch with no relaxation, GPa": 151, "supercell": "96 sites, about 12 Å or more from their images", "formation energy, eV per atom": {"r²SCAN": -0.52, "r²SCAN+rVV10": -0.55, "PBEsol": -0.67, "RPBE": -0.52}, "r²SCAN mean Bader charges, e": {"Ti": 1.23, "Si": -0.62}}, "traps": "In r²SCAN, the Si vacancy binds this guest by 4.75 eV. In r²SCAN, the Ti vacancy binds this guest by 2.52 eV. That vacancy isn't a plain one: with the guest a host atom takes another element's site. With vacancies in equilibrium, r²SCAN has at most about 10^-17 of the guests as interstitials at 400 °C. So a measured diffusivity would be that much lower, unless the guest moves faster with vacancies, which wasn't calculated. Such traps lower the effective diffusivity, but not the steady permeation by interstitials.", "values": {"migration barrier in all three dimensions, eV": {"static": {"r²SCAN": 2.38, "r²SCAN+rVV10": 2.4, "PBEsol": 2.23, "RPBE": 2.12}, "with zero-point energies": {"r²SCAN": 2.37, "r²SCAN+rVV10": 2.39, "PBEsol": 2.22, "RPBE": 2.11}}, "agreement": "r²SCAN, r²SCAN+rVV10, PBEsol and RPBE put the lowest static barrier from 2.07 to 2.40 eV, a spread of 14% of r²SCAN's value.", "diffusivity in the fastest direction": {"direction, in r²SCAN at 400 °C": "along [0 0 1]", "log₁₀ D, with D in m²/s": {"100 °C": {"r²SCAN": -38.8, "r²SCAN+rVV10": -39.1, "PBEsol": -36.2, "RPBE": -34.6}, "400 °C": {"r²SCAN": -24.5, "r²SCAN+rVV10": -24.6, "PBEsol": -23.0, "RPBE": -22.2}, "800 °C": {"r²SCAN": -17.9, "r²SCAN+rVV10": -17.9, "PBEsol": -16.9, "RPBE": -16.4}}, "activation energy at 400 °C, eV": {"r²SCAN": 2.38, "r²SCAN+rVV10": 2.4, "PBEsol": 2.18, "RPBE": 2.07}, "log₁₀ D₀ at 400 °C, with D₀ in m²/s": {"r²SCAN": -6.7, "r²SCAN+rVV10": -6.7, "PBEsol": -6.7, "RPBE": -6.7}}, "diffusivity in the slowest direction": {"direction, in r²SCAN at 400 °C": "along [0 1 0]", "log₁₀ D, with D in m²/s": {"100 °C": {"r²SCAN": -39.4, "r²SCAN+rVV10": -39.8, "PBEsol": -37.4, "RPBE": -35.9}, "400 °C": {"r²SCAN": -25.1, "r²SCAN+rVV10": -25.4, "PBEsol": -24.1, "RPBE": -23.2}, "800 °C": {"r²SCAN": -18.5, "r²SCAN+rVV10": -18.7, "PBEsol": -17.9, "RPBE": -17.3}}, "activation energy at 400 °C, eV": {"r²SCAN": 2.37, "r²SCAN+rVV10": 2.39, "PBEsol": 2.22, "RPBE": 2.11}, "log₁₀ D₀ at 400 °C, with D₀ in m²/s": {"r²SCAN": -7.4, "r²SCAN+rVV10": -7.4, "PBEsol": -7.4, "RPBE": -7.4}}, "log₁₀ of the permeability in the fastest direction, in atoms m⁻¹ s⁻¹": {"under Br₂": {"100 °C": {"r²SCAN": -68.5, "r²SCAN+rVV10": -66.8, "PBEsol": -64.7, "RPBE": -69.5}, "400 °C": {"r²SCAN": -30.3, "r²SCAN+rVV10": -29.3, "PBEsol": -28.2, "RPBE": -30.8}, "800 °C": {"r²SCAN": -12.5, "r²SCAN+rVV10": -11.9, "PBEsol": -11.2, "RPBE": -12.8}}, "under HBr and H₂": {"100 °C": {"r²SCAN": -76.2, "r²SCAN+rVV10": -74.3, "PBEsol": -72.3, "RPBE": -76.3}, "400 °C": {"r²SCAN": -34.7, "r²SCAN+rVV10": -33.7, "PBEsol": -32.6, "RPBE": -34.8}, "800 °C": {"r²SCAN": -15.4, "r²SCAN+rVV10": -14.8, "PBEsol": -14.1, "RPBE": -15.5}}}}, "the lowest form, in r²SCAN": {"form": "The guest is on a site of Si, 0.12 Å from its centre. Site with no atom of its own within 0.7 Å: Si (2.6 Å from the guest). An atom of Si (3.2 Å from the guest) lies off the sites, or shares one. An atom of Si (3.2 Å from the guest) lies off the sites, or shares one.", "guest's nearest atoms' distances, Å": {"Ti": [2.59, 2.59, 2.69, 2.69, 2.85], "Si": [2.78, 2.78, 2.98, 2.98, 3.23, 3.23, 3.24, 3.24, 3.31, 3.31]}, "guest's Bader charge, e": -0.73, "guest's Bader volume, Å³": 19.1, "quanta of the guest's vibrations, meV": [20, 23, 24], "relaxation volume, Å³": 24.1, "strain energy of the fixed cell, eV": 0.2, "atoms around the guest (x y z from it, Å)": "Ti -1.20 0.89 2.11; Ti 1.20 0.89 -2.11; Ti -2.43 -1.15 0.00; Ti 2.43 -1.15 0.00; Si -1.41 -0.59 -2.33; Si 1.41 -0.59 2.33; Ti 0.00 2.85 0.00; Si -2.47 1.65 0.00; Si 2.47 1.65 0.00; Si -0.94 -3.02 0.63; Si 0.94 -3.02 -0.63; Si -1.41 -1.67 2.39; Si 1.41 -1.67 -2.39; Si -1.21 2.20 -2.15; Si 1.21 2.20 2.15"}, "the highest saddle for travel in all three dimensions, in r²SCAN": {"on a hop in which": "an atom of Si moves 3.4 Å, an atom of Si moves 3.4 Å, the guest moves 2.67 Å, an atom of Si moves 1.27 Å and an atom of Si moves 1.27 Å", "form": "The guest lies 1.26 Å from the nearest site, which is one of Si. Sites with no atom of their own within 0.7 Å: Si (1.3 Å from the guest), Si (1.3 Å from the guest). An atom of Si (2.4 Å from the guest) lies off the sites, or shares one. An atom of Si (2.4 Å from the guest) lies off the sites, or shares one.", "guest's nearest atoms' distances, Å": {"Ti": [2.4, 2.4], "Si": [2.44, 2.44, 2.85, 2.85, 2.86, 2.86]}, "guest's Bader charge, e": -0.85, "guest's Bader volume, Å³": 18.4, "quanta of the guest's vibrations across the path, meV": [18, 32], "relaxation volume, Å³": 29.5, "strain energy of the fixed cell, eV": 0.31, "atoms around the guest (x y z from it, Å)": "Ti -1.87 1.09 -1.04; Ti 1.87 -1.09 1.04; Si -1.48 0.89 1.72; Si 1.48 -0.89 -1.72; Si -0.63 -2.56 1.07; Si 0.63 2.56 -1.07; Si -1.85 -1.90 -1.09; Si 1.85 1.90 1.09; Ti 3.03 1.07 -1.09; Ti -3.03 -1.07 1.09; Ti -0.60 3.19 1.09; Ti 0.60 -3.19 -1.09; Ti -0.60 -1.05 -3.20; Ti 0.60 1.05 3.20"}, "path": {"about": "These hops can be repeated without end, with any steps between forms that differ by under 0.35 Å, which are taken to have no barrier and aren't listed. Energies here are r²SCAN's with the quicker settings, which can be 0.1 eV or more off, over form A, which is the lowest. A form with no energy wasn't fully relaxed in DFT, and its shape may be a learned potential's.", "forms": {"A": {"energy, eV": 0.0, "form": "The guest is on a site of Si, 0.12 Å from its centre. Site with no atom of its own within 0.7 Å: Si (2.6 Å from the guest). An atom of Si (3.2 Å from the guest) lies off the sites, or shares one. An atom of Si (3.2 Å from the guest) lies off the sites, or shares one.", "guest's nearest atoms' distances, Å": {"Ti": [2.59, 2.59, 2.69, 2.69, 2.85], "Si": [2.78, 2.78, 2.98, 2.98, 3.23, 3.23, 3.24, 3.24, 3.31, 3.31]}}, "B": {"energy, eV": null, "form": "The guest is on a site of Si, 0.09 Å from its centre. An atom of Si (4.0 Å from the guest) lies off the sites, or shares one.", "guest's nearest atoms' distances, Å": {"Ti": [2.58, 2.59, 2.67, 2.7, 2.85], "Si": [2.71, 2.73, 2.82, 2.96, 2.96, 3.2, 3.24, 3.24, 3.24]}}, "C": {"energy, eV": null, "form": "The guest is on a site of Si, 0.08 Å from its centre. Site with no atom of its own within 0.7 Å: Si (4.2 Å from the guest). An atom of Si (3.9 Å from the guest) lies off the sites, or shares one. An atom of Si (4.8 Å from the guest) lies off the sites, or shares one.", "guest's nearest atoms' distances, Å": {"Ti": [2.56, 2.58, 2.67, 2.7, 2.84], "Si": [2.71, 2.73, 2.81, 2.94, 2.95, 3.18, 3.24, 3.25, 3.25]}}, "D": {"energy, eV": null, "form": "The guest is on a site of Si, 0.2 Å from its centre. Sites with no atom of their own within 0.7 Å: Si (2.3 Å from the guest), Si (4.3 Å from the guest), Si (4.7 Å from the guest). An atom of Si (3.2 Å from the guest) lies off the sites, or shares one. An atom of Si (3.6 Å from the guest) lies off the sites, or shares one. An atom of Si (4.9 Å from the guest) lies off the sites, or shares one. An atom of Si (5.4 Å from the guest) lies off the sites, or shares one.", "guest's nearest atoms' distances, Å": {"Ti": [2.56, 2.63, 2.67, 2.77, 2.77], "Si": [2.83, 2.89, 2.9, 2.98, 3.14, 3.24, 3.24, 3.29]}}, "E": {"energy, eV": null, "form": "The guest is on a site of Si, 0.09 Å from its centre. An atom of Si (3.5 Å from the guest) lies off the sites, or shares one.", "guest's nearest atoms' distances, Å": {"Ti": [2.57, 2.6, 2.7, 2.72, 2.84], "Si": [2.78, 2.8, 2.86, 2.91, 2.95, 3.19, 3.25, 3.29]}}, "F": {"energy, eV": null, "form": "The guest is on a site of Si, 0.08 Å from its centre. Site with no atom of its own within 0.7 Å: Si (3.1 Å from the guest). An atom of Si (3.5 Å from the guest) lies off the sites, or shares one. An atom of Si (3.7 Å from the guest) lies off the sites, or shares one.", "guest's nearest atoms' distances, Å": {"Ti": [2.55, 2.6, 2.73, 2.73, 2.78], "Si": [2.73, 2.79, 2.83, 2.94, 2.96, 3.2, 3.24, 3.26]}}}, "hops": [{"from": "A", "to": "B", "top, eV": null, "note": "No saddle was shown to join these forms. The path is a learned potential's or a straight one, which DFT checked only by single points."}, {"from": "B", "to": "C", "top, eV": null, "note": "No saddle was shown to join these forms. The path is a learned potential's or a straight one, which DFT checked only by single points."}, {"from": "C", "to": "D", "top, eV": null, "note": "No saddle was shown to join these forms. The path is a learned potential's or a straight one, which DFT checked only by single points."}, {"from": "D", "to": "E", "top, eV": null, "note": "No saddle was shown to join these forms. The path is a learned potential's or a straight one, which DFT checked only by single points."}, {"from": "E", "to": "F", "top, eV": null, "note": "No saddle was shown to join these forms. The path is a learned potential's or a straight one, which DFT checked only by single points."}, {"from": "F", "to": "F", "in which": "an atom of Si moves 3.4 Å, an atom of Si moves 3.4 Å, the guest moves 2.67 Å, an atom of Si moves 1.27 Å and an atom of Si moves 1.27 Å", "top, eV": 2.37}, {"from": "F", "to": "E", "top, eV": null, "note": "No saddle was shown to join these forms. The path is a learned potential's or a straight one, which DFT checked only by single points."}, {"from": "E", "to": "D", "top, eV": null, "note": "No saddle was shown to join these forms. The path is a learned potential's or a straight one, which DFT checked only by single points."}, {"from": "D", "to": "C", "top, eV": null, "note": "No saddle was shown to join these forms. The path is a learned potential's or a straight one, which DFT checked only by single points."}, {"from": "C", "to": "B", "top, eV": null, "note": "No saddle was shown to join these forms. The path is a learned potential's or a straight one, which DFT checked only by single points."}, {"from": "B", "to": "A", "top, eV": null, "note": "No saddle was shown to join these forms. The path is a learned potential's or a straight one, which DFT checked only by single points."}]}, "notes_on_the_results": {"doubts": ["The fixed cell holds 0.31 eV of strain with the highest saddle, and in a larger one its energy would probably be lower by half of that or more."]}, "run_times": ["a perfect crystal, relaxed in r²SCAN in VASP, 4 runs (2 to 6 atoms): 74 to 2,178 s each on 32 vCPUs (AMD EPYC, Intel Xeon).", "a perfect crystal, relaxed in PBEsol in VASP, 3 runs (2 to 6 atoms): 35 to 829 s each on 32 vCPUs (AMD EPYC).", "a perfect crystal, relaxed in RPBE in VASP, 3 runs (2 to 6 atoms): 33 to 1,400 s each on 32 vCPUs (AMD EPYC, Intel Xeon).", "a perfect crystal, relaxed in r²SCAN+rVV10 in VASP, 3 runs (2 to 6 atoms): 77 to 1,338 s each on 32 vCPUs (AMD EPYC).", "a reference gas, relaxed in r²SCAN in VASP, with its vibrations, 3 runs (2 atoms): 171 to 225 s each on 16 vCPUs (AMD EPYC).", "a reference gas, relaxed in PBEsol in VASP, with its vibrations, 3 runs (2 atoms): 78 to 195 s each on 16 vCPUs (AMD EPYC).", "a reference gas, relaxed in RPBE in VASP, with its vibrations, 3 runs (2 atoms): 80 to 177 s each on 16 vCPUs (AMD EPYC).", "a reference gas, relaxed in r²SCAN+rVV10 in VASP, with its vibrations, 3 runs (2 atoms): 389 to 766 s each on 16 vCPUs (AMD EPYC).", "single points in r²SCAN and r²SCAN+rVV10 in VASP, with Bader charges by critic2, and r²SCAN's levels on the fine mesh, 5 runs (96 to 97 atoms): 1,942 to 5,246 s each on 32 vCPUs (AMD EPYC, Intel Xeon).", "a PBEsol single point in VASP, on the coarse mesh, 5 runs (96 to 97 atoms): 395 to 600 s each on 16 vCPUs (AMD EPYC, Intel Xeon).", "a RPBE single point in VASP, on the coarse mesh, 5 runs (96 to 97 atoms): 398 to 567 s each on 16 vCPUs (AMD EPYC, Intel Xeon).", "a search for forms and paths with the learned potential PET-OMat-S 1.0, which only proposes structures (97 atoms): 1,381 s on 8 vCPUs (AMD EPYC).", "a search for forms and paths with the learned potential PET-MAD-S 1.6, which only proposes structures (97 atoms): 2,254 s on 8 vCPUs (AMD EPYC).", "the choice of the next runs, with any further paths from the learned potential PET-OMat-S 1.0, 9 runs: 2 to 97 s each on 4 vCPUs (AMD EPYC, Intel Xeon).", "a r²SCAN single point in VASP, to screen a proposed structure, 70 runs (97 atoms): 329 to 823 s each on 16 vCPUs (AMD EPYC, Intel Xeon).", "a r²SCAN relaxation in VASP, with the guest's force constants (97 atoms): 1,261 s on 32 vCPUs (AMD EPYC).", "a r²SCAN search for a saddle in VASP, with the guest's force constants and a descent to its ends, 3 runs (97 atoms): 1,753 to 8,972 s each on 32 vCPUs (AMD EPYC).", "a r²SCAN search for a saddle in VASP, from an elastic band, with the guest's force constants and a descent to its ends (97 atoms): 4,573 s on 32 vCPUs (AMD EPYC).", "PBEsol single points in VASP, with and without spin, 2 runs (97 atoms): 1,112 to 1,122 s each on 16 vCPUs (AMD EPYC, Intel Xeon)."]}